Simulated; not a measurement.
{"material": "Cc Cu₂SiS₃(010) on Pbcm TlF(100)", "family": "junctions of semiconductors and insulators", "design": {"substrate": "TlF", "film": "Cu2SiS3", "fit": 1}, "method": "One abrupt interface between two stoichiometric slabs in vacuum, at 0 K, with the film strained to the substrate. Indices are on the axes of each space group's standard setting. Each crystal was relaxed beforehand in r²SCAN+rVV10 in VASP. The learned potential PET-MAD ranked its faces and endings, and with D3 chose the arrangement, and but for magnetic metals and some other magnets set the film's thinning and inner displacements and each slab's far face, which DFT holds as they are. r²SCAN+rVV10 in our DFT code (PAW, 480 eV, dipole correction) relaxed up to 6 Å on each side of the interface, and the same atoms of each slab alone, for up to three pairs of endings. The values are those of the pair with the highest work of separation less the cost of its two cuts, which is the potential's less what the bare slabs gain in DFT. Band edges are those of the unstrained bulk crystals in HSE06, plus any spin–orbit shift from r²SCAN in VASP, lined up by the atoms' potentials in each slab's middle, and followed to the interface along any field there.", "check_against_measurements": {"summary": "The valence offsets were compared with published measurements on 103 pairs, whatever face was measured, and the conduction offsets on 40, many of them derived from measured gaps. They were 0.91 and 0.93 eV off (root mean square). Half of the valence offsets were within 0.38 eV, but 19 missed by over 1 eV, and the worst by 3.9 eV. Sorted afterwards, those with a face that is said to be made neutral by a partly filled plane, or with a warning of a field, did no better than predicting no change, and those with a gap of over 6 eV were about 1.2 eV off. The work and the dipole are unchecked. About a fifth of the library was added after this comparison: most of its magnets, ordered alloys and semimetals, every crystal of over 24 atoms, and those with Pr, Nd or a noble gas.", "properties": {"valence offset": {"bar": "missed, with a mean error in a change of 0.92 eV, against a bar of 0.35 and 1.76 for predicting no change", "least_change_taken_as_resolved": "0.95 eV"}, "conduction offset": {"bar": "missed, with a mean error in a change of 0.70 eV, against a bar of 0.35 and 1.42 for predicting no change", "least_change_taken_as_resolved": "0.95 eV"}}}, "known_limit": "Our DFT code often warns that a k-mesh, which is shifted off Γ, lacks the crystal's symmetry. For 107 bulk crystals with that warning, the HSE06 gaps were within 0.1 eV of VASP's. Its effect on the slabs is untested.", "warnings": ["Nothing tests how far the two crystals would react in time, or whether this interface could be grown. Other faces, endings or oxygen contents can give very different values."], "substrate": {"formula": "TlF", "space_group": "Pbcm", "lattice_lengths_A": [6.046, 5.356, 5.044], "face": "(100)", "cells_in_the_ending": 1, "outer_planes_before_relaxing": "Tl₂, F₂ at 0.8 Å, F₂ at 2.4 Å", "on_the_relaxed_bare_face": "each element's outermost atom lies at a depth of 0.0 Å for Tl and 0.8 Å for F", "hse06_gap_eV": 3.49, "r2scan_rvv10_gap_without_spin_orbit_coupling_eV": 3.12, "spin_orbit_coupling_included": true, "bare_ionisation_energy_eV": 6.1, "bare_electron_affinity_eV": 2.6}, "film": {"formula": "Cu2SiS3", "space_group": "Cc", "lattice_lengths_A": [6.284, 11.067, 6.266], "face": "(010)", "cells_in_the_ending": 1, "outer_planes_before_relaxing": "CuSiS₂, Cu₂S₂ at 1.9 Å", "on_the_relaxed_bare_face": "each element's outermost atom lies at a depth of 0.0 Å for S, 0.9 Å for Si and 0.9 Å for Cu", "note": "The lattice lengths are the unstrained crystal's, and the bare levels the strained film's.", "hse06_gap_eV": 2.51, "r2scan_rvv10_gap_without_spin_orbit_coupling_eV": 1.66, "spin_orbit_coupling_included": true, "bare_ionisation_energy_eV": 6.07, "bare_electron_affinity_eV": 3.56}, "fit": "3 cells of Cu₂SiS₃(010) on 4 of TlF(100), with [10-1] along [001], in 108.0 Å² and 240 atoms; the film is strained by −0.8% and −2.8% in the plane and +1.3% along its normal", "values": {"valence_offset_eV": -0.02, "conduction_offset_eV": -1.01, "work_of_separation_J_per_m2": 0.21, "shortest_distance_across_A": 3.48, "interface_dipole_eV": -0.05, "alignment": "between types I and II, as the two valence edges are nearly level"}, "standard_errors": {}, "definitions": {"valence_offset_eV": "The film's valence edge less the substrate's.", "conduction_offset_eV": "The film's conduction edge less the substrate's.", "work_of_separation_J_per_m2": "The energy to part the interface into two relaxed slabs, with the film still strained.", "shortest_distance_across_A": "The shortest distance between an atom of the substrate and one of the film.", "interface_dipole_eV": "How far joining raises the film's levels against the substrate's, from where a common vacuum level puts them."}, "search": ["the learned potential PET-MAD, with D3's dispersion, relaxed 32 placings, and has a work of separation of 0.24 J/m² for this one", "TlF ends, before relaxing and in one cell of its face, in Tl₂, F₂ at 0.8 Å, F₂ at 2.4 Å", "Cu₂SiS₃ ends, before relaxing and in one cell of its face, in CuSiS₂, Cu₂S₂ at 1.9 Å"], "other_endings": [], "bonding": "shortest distance across 3.48 Å (S–Tl, the film's atom first); contacts within 1.17 times their covalent radii and 0.7 Å of both atoms' shortest: none", "structure": {"cell_A": [[-10.088, 0.0, 0.0], [-5.044, -10.711, 0.0], [0.0, 0.0, 53.76]], "symbols": "Tl Tl F F F F Tl Tl Tl Tl F F F F Tl Tl Tl Tl F F F F Tl Tl Tl Tl F F F F Tl Tl Tl Tl F F F F Tl Tl Tl Tl F F F F Tl Tl Tl Tl F F F F Tl Tl Tl Tl F F F F Tl Tl Tl Tl F F F F Tl Tl Tl Tl F F F F Tl Tl Tl Tl F F F F Tl Tl Tl Tl F F F F Tl Tl S S Si Cu S Cu Cu S Cu Si S S S S Si Cu S Cu Cu S Cu Si S S S S Si Cu S Cu Cu S Cu Si S S S S Si Cu S Cu Cu S Cu Si S S S S Si Cu S Cu Cu S Cu Si S S S S Si Cu S Cu Cu S Cu Si S S S S Si Cu S Cu Cu S Cu Si S S S S Si Cu S Cu Cu S Cu Si S S S S Si Cu S Cu Cu S Cu Si S S S S Si Cu S Cu Cu S Cu Si S S S S Si Cu S Cu Cu S Cu Si S S S S Si Cu S Cu Cu S Cu Si S S", "substrate_atoms": 96, "positions_from_the_learned_potential_A": [[-8.82, -2.73, 6.98], [-6.3, -5.29, 6.98], [-8.82, -0.32, 7.74], [-6.3, -2.34, 7.74], [-6.31, -5.02, 9.4], [-8.83, -3.01, 9.41], [-6.31, -2.61, 10.16], [-8.83, -0.06, 10.16], [-8.83, -2.75, 13.08], [-6.3, -5.29, 13.08], [-8.83, -0.34, 13.83], [-6.3, -2.34, 13.83], [-6.3, -5.02, 15.5], [-8.83, -3.01, 15.5], [-6.3, -2.61, 16.25], [-8.83, -0.07, 16.25], [-8.83, -2.78, 19.15], [-6.3, -5.29, 19.2], [-8.83, -0.37, 19.84], [-6.3, -2.34, 19.82], [-6.33, -5.02, 21.6], [-8.8, -3.03, 21.55], [-6.3, -2.57, 22.28], [-8.85, -0.1, 22.31], [-3.78, -2.73, 6.98], [-11.35, -5.29, 6.98], [-3.78, -0.32, 7.74], [-1.26, -2.34, 7.74], [-11.35, -5.02, 9.4], [-3.79, -3.01, 9.41], [-1.26, -2.61, 10.16], [-3.78, -0.06, 10.16], [-3.78, -2.75, 13.08], [-11.35, -5.29, 13.08], [-3.78, -0.34, 13.83], [-1.26, -2.34, 13.83], [-11.35, -5.02, 15.5], [-3.78, -3.01, 15.5], [-1.26, -2.61, 16.25], [-3.78, -0.07, 16.25], [-3.77, -2.78, 19.16], [-11.35, -5.29, 19.21], [-3.79, -0.37, 19.83], [-1.25, -2.33, 19.86], [-11.36, -5.04, 21.62], [-3.75, -3.02, 21.55], [-1.25, -2.6, 22.32], [-3.8, -0.11, 22.3], [-8.82, -8.08, 6.98], [-6.3, -10.64, 6.98], [-8.82, -5.67, 7.74], [-6.3, -7.7, 7.74], [-6.31, -10.37, 9.4], [-8.83, -8.36, 9.41], [-6.31, -7.97, 10.16], [-8.83, -5.42, 10.16], [-8.83, -8.1, 13.08], [-6.3, -10.64, 13.08], [-8.83, -5.69, 13.83], [-6.3, -7.7, 13.83], [-6.3, -10.37, 15.5], [-8.83, -8.37, 15.5], [-6.3, -7.96, 16.25], [-8.83, -5.43, 16.25], [-8.81, -8.11, 19.17], [-6.31, -10.65, 19.14], [-8.82, -5.73, 19.93], [-6.29, -7.7, 19.88], [-6.35, -10.41, 21.53], [-8.79, -8.38, 21.56], [-6.3, -8.0, 22.33], [-8.81, -5.43, 22.38], [-13.87, -8.08, 6.98], [-11.35, -10.64, 6.98], [-3.78, -5.67, 7.74], [-11.35, -7.7, 7.74], [-11.35, -10.37, 9.4], [-13.87, -8.36, 9.41], [-11.35, -7.97, 10.16], [-3.78, -5.42, 10.16], [-13.87, -8.1, 13.08], [-11.35, -10.64, 13.08], [-3.78, -5.69, 13.83], [-11.35, -7.7, 13.83], [-11.35, -10.37, 15.5], [-13.87, -8.37, 15.5], [-11.35, -7.96, 16.25], [-3.78, -5.43, 16.25], [-13.87, -8.11, 19.17], [-11.36, -10.65, 19.12], [-3.78, -5.72, 19.92], [-11.33, -7.7, 19.85], [-11.39, -10.41, 21.51], [-13.84, -8.38, 21.57], [-11.32, -8.01, 22.3], [-3.79, -5.43, 22.4], [-9.81, -5.28, 46.78], [-9.9, -1.85, 46.64], [-9.07, -3.58, 45.88], [-9.03, -7.13, 45.83], [-7.35, -3.51, 44.69], [-5.82, -1.69, 44.77], [-5.92, -5.35, 44.63], [-2.3, -3.56, 44.41], [-8.5, -3.57, 42.75], [-8.55, -6.99, 42.71], [-9.87, -5.38, 42.69], [-9.79, -1.68, 42.61], [-2.22, -3.47, 40.91], [-7.35, -3.59, 40.81], [-6.03, -5.21, 40.8], [-11.05, -5.36, 40.76], [-9.9, -1.77, 39.08], [-3.48, -3.57, 39.02], [-8.53, -3.56, 38.88], [-9.9, -5.34, 38.82], [-6.0, -5.36, 37.13], [-11.08, -5.2, 37.1], [-2.3, -3.59, 37.09], [-7.27, -3.47, 36.99], [-9.79, -5.25, 35.3], [-9.87, -1.81, 35.2], [-8.55, -3.42, 35.19], [-8.52, -7.15, 35.16], [-7.38, -3.56, 33.47], [-6.01, -1.78, 33.41], [-6.0, -5.35, 33.27], [-2.34, -3.56, 33.21], [-8.53, -3.57, 31.52], [-8.55, -6.99, 31.49], [-9.87, -5.38, 31.48], [-9.79, -1.68, 31.38], [-2.23, -3.45, 29.68], [-7.34, -3.57, 29.61], [-6.03, -5.2, 29.59], [-11.01, -5.34, 29.53], [-9.9, -1.75, 27.87], [-3.36, -3.63, 27.63], [-8.32, -3.39, 27.54], [-9.87, -5.24, 27.58], [-6.54, -5.33, 26.44], [-11.66, -5.32, 26.5], [-2.34, -3.63, 25.59], [-7.29, -3.47, 25.52], [-4.76, -1.71, 46.78], [-9.9, -8.99, 46.64], [-4.02, -0.01, 45.88], [-3.99, -3.56, 45.83], [-7.35, -10.65, 44.69], [-5.82, -8.84, 44.77], [-0.88, -1.77, 44.63], [-12.39, -10.7, 44.41], [-8.5, -10.71, 42.75], [-3.5, -3.42, 42.71], [-4.82, -1.81, 42.69], [-9.79, -8.82, 42.61], [-12.31, -10.61, 40.91], [-2.3, -0.02, 40.81], [-0.99, -1.64, 40.8], [-6.0, -1.79, 40.76], [-9.9, -8.92, 39.08], [-13.57, -10.71, 39.02], [-8.53, -10.71, 38.88], [-4.86, -1.77, 38.82], [-0.96, -1.79, 37.13], [-6.03, -1.63, 37.1], [-7.35, -0.02, 37.09], [-7.27, -10.61, 36.99], [-4.74, -1.68, 35.3], [-9.87, -8.95, 35.2], [-8.55, -10.56, 35.19], [-3.48, -3.58, 35.16], [-7.38, -10.7, 33.47], [-6.01, -8.92, 33.41], [-0.96, -1.78, 33.27], [-12.42, -10.7, 33.21], [-3.48, -0.0, 31.52], [-3.51, -3.42, 31.49], [-4.82, -1.81, 31.48], [-9.79, -8.82, 31.38], [-12.31, -10.6, 29.68], [-2.3, -0.01, 29.59], [-0.99, -1.63, 29.59], [-5.95, -1.78, 29.51], [-9.87, -8.9, 27.88], [-8.36, -0.07, 27.61], [-8.3, -10.57, 27.5], [-4.78, -1.73, 27.57], [-1.47, -1.78, 26.4], [-6.57, -1.77, 26.48], [-7.29, -0.05, 25.6], [-7.23, -10.62, 25.49], [-4.76, -8.85, 46.78], [-4.85, -5.42, 46.64], [-4.02, -7.15, 45.88], [-14.07, -10.7, 45.83], [-12.4, -7.08, 44.69], [-10.86, -5.26, 44.77], [-10.96, -8.92, 44.63], [-7.35, -7.13, 44.41], [-3.46, -7.14, 42.75], [-13.59, -10.57, 42.71], [-4.82, -8.95, 42.69], [-4.75, -5.25, 42.61], [-7.27, -7.04, 40.91], [-12.39, -7.16, 40.81], [-11.08, -8.78, 40.8], [-6.0, -8.93, 40.76], [-4.86, -5.34, 39.08], [-8.53, -7.14, 39.02], [-3.48, -7.14, 38.88], [-4.86, -8.91, 38.82], [-11.05, -8.93, 37.13], [-6.03, -8.77, 37.1], [-7.35, -7.16, 37.09], [-12.31, -7.04, 36.99], [-4.74, -8.82, 35.3], [-4.82, -5.38, 35.2], [-3.51, -6.99, 35.19], [-8.52, -0.0, 35.16], [-12.42, -7.13, 33.47], [-11.05, -5.35, 33.41], [-11.05, -8.92, 33.27], [-7.38, -7.13, 33.21], [-3.48, -7.14, 31.52], [-13.6, -10.56, 31.49], [-4.82, -8.95, 31.48], [-4.74, -5.25, 31.38], [-7.27, -7.03, 29.69], [-12.37, -7.15, 29.61], [-11.06, -8.78, 29.58], [-5.96, -8.92, 29.5], [-4.86, -5.34, 27.87], [-8.49, -7.08, 27.72], [-13.37, -6.99, 27.55], [-4.76, -8.88, 27.58], [-11.53, -8.88, 26.42], [-6.53, -8.94, 26.47], [-7.4, -7.22, 25.71], [-12.33, -7.03, 25.53]], "relaxed_positions_A": [[-8.82, -2.73, 6.98], [-6.3, -5.29, 6.98], [-8.82, -0.32, 7.74], [-6.3, -2.34, 7.74], [-6.31, -5.02, 9.4], [-8.83, -3.01, 9.41], [-6.31, -2.61, 10.16], [-8.83, -0.06, 10.16], [-8.83, -2.75, 13.08], [-6.3, -5.29, 13.08], [-8.83, -0.34, 13.83], [-6.3, -2.34, 13.83], [-6.3, -5.02, 15.5], [-8.83, -3.01, 15.5], [-6.3, -2.61, 16.25], [-8.83, -0.07, 16.25], [-8.83, -2.77, 19.15], [-6.31, -5.3, 19.19], [-8.84, -0.37, 19.88], [-6.3, -2.35, 19.86], [-6.33, -5.03, 21.6], [-8.81, -3.03, 21.56], [-6.29, -2.58, 22.28], [-8.86, -0.08, 22.3], [-3.78, -2.73, 6.98], [-11.35, -5.29, 6.98], [-3.78, -0.32, 7.74], [-1.26, -2.34, 7.74], [-11.35, -5.02, 9.4], [-3.79, -3.01, 9.41], [-1.26, -2.61, 10.16], [-3.78, -0.06, 10.16], [-3.78, -2.75, 13.08], [-11.35, -5.29, 13.08], [-3.78, -0.34, 13.83], [-1.26, -2.34, 13.83], [-11.35, -5.02, 15.5], [-3.78, -3.01, 15.5], [-1.26, -2.61, 16.25], [-3.78, -0.07, 16.25], [-3.77, -2.77, 19.14], [-11.34, -5.29, 19.21], [-3.8, -0.36, 19.87], [-1.25, -2.34, 19.91], [-11.35, -5.04, 21.62], [-3.75, -3.02, 21.55], [-1.25, -2.6, 22.33], [-3.81, -0.1, 22.29], [-8.82, -8.08, 6.98], [-6.3, -10.64, 6.98], [-8.82, -5.67, 7.74], [-6.3, -7.7, 7.74], [-6.31, -10.37, 9.4], [-8.83, -8.36, 9.41], [-6.31, -7.97, 10.16], [-8.83, -5.42, 10.16], [-8.83, -8.1, 13.08], [-6.3, -10.64, 13.08], [-8.83, -5.69, 13.83], [-6.3, -7.7, 13.83], [-6.3, -10.37, 15.5], [-8.83, -8.37, 15.5], [-6.3, -7.96, 16.25], [-8.83, -5.43, 16.25], [-8.81, -8.1, 19.16], [-6.31, -10.66, 19.13], [-8.83, -5.72, 19.99], [-6.29, -7.71, 19.92], [-6.35, -10.4, 21.54], [-8.8, -8.38, 21.56], [-6.29, -8.01, 22.32], [-8.82, -5.41, 22.39], [-13.87, -8.08, 6.98], [-11.35, -10.64, 6.98], [-3.78, -5.67, 7.74], [-11.35, -7.7, 7.74], [-11.35, -10.37, 9.4], [-13.87, -8.36, 9.41], [-11.35, -7.97, 10.16], [-3.78, -5.42, 10.16], [-13.87, -8.1, 13.08], [-11.35, -10.64, 13.08], [-3.78, -5.69, 13.83], [-11.35, -7.7, 13.83], [-11.35, -10.37, 15.5], [-13.87, -8.37, 15.5], [-11.35, -7.96, 16.25], [-3.78, -5.43, 16.25], [-13.87, -8.09, 19.16], [-11.36, -10.65, 19.11], [-3.79, -5.71, 19.95], [-11.33, -7.71, 19.9], [-11.39, -10.41, 21.52], [-13.84, -8.37, 21.57], [-11.32, -8.02, 22.3], [-3.8, -5.42, 22.37], [-9.79, -5.27, 46.77], [-9.88, -1.84, 46.64], [-9.05, -3.57, 45.88], [-9.01, -7.11, 45.83], [-7.33, -3.5, 44.69], [-5.8, -1.68, 44.76], [-5.9, -5.33, 44.62], [-2.28, -3.55, 44.4], [-8.48, -3.56, 42.74], [-8.53, -6.98, 42.7], [-9.85, -5.37, 42.69], [-9.78, -1.66, 42.6], [-2.2, -3.46, 40.9], [-7.33, -3.58, 40.8], [-6.01, -5.2, 40.79], [-11.03, -5.35, 40.76], [-9.88, -1.76, 39.07], [-3.47, -3.55, 39.01], [-8.51, -3.55, 38.87], [-9.88, -5.33, 38.81], [-5.98, -5.35, 37.12], [-11.06, -5.19, 37.09], [-2.28, -3.58, 37.08], [-7.25, -3.45, 36.98], [-9.77, -5.24, 35.29], [-9.85, -1.8, 35.19], [-8.54, -3.41, 35.18], [-8.51, -7.13, 35.15], [-7.36, -3.55, 33.46], [-5.99, -1.77, 33.4], [-5.99, -5.34, 33.26], [-2.32, -3.55, 33.2], [-8.51, -3.56, 31.51], [-8.54, -6.98, 31.48], [-9.85, -5.36, 31.47], [-9.77, -1.67, 31.37], [-2.22, -3.45, 29.67], [-7.33, -3.57, 29.59], [-6.02, -5.19, 29.59], [-11.0, -5.34, 29.52], [-9.88, -1.76, 27.87], [-3.41, -3.56, 27.64], [-8.33, -3.43, 27.51], [-9.85, -5.25, 27.57], [-6.5, -5.35, 26.4], [-11.62, -5.36, 26.44], [-2.36, -3.64, 25.62], [-7.29, -3.5, 25.5], [-4.75, -1.7, 46.77], [-9.88, -8.98, 46.64], [-4.01, 0.0, 45.88], [-3.97, -3.54, 45.83], [-7.33, -10.64, 44.69], [-5.8, -8.82, 44.76], [-0.86, -1.76, 44.62], [-12.37, -10.69, 44.4], [-8.48, -10.7, 42.74], [-3.48, -3.41, 42.7], [-4.8, -1.8, 42.69], [-9.78, -8.81, 42.6], [-12.29, -10.6, 40.9], [-2.28, -0.01, 40.8], [-0.97, -1.62, 40.79], [-5.98, -1.78, 40.76], [-9.88, -8.9, 39.07], [-13.55, -10.7, 39.01], [-8.51, -10.69, 38.87], [-4.84, -1.76, 38.81], [-0.94, -1.78, 37.12], [-6.01, -1.62, 37.09], [-7.33, -0.01, 37.08], [-7.25, -10.59, 36.98], [-4.73, -1.67, 35.29], [-9.85, -8.94, 35.19], [-8.54, -10.55, 35.18], [-3.46, -3.56, 35.15], [-7.36, -10.69, 33.46], [-5.99, -8.91, 33.4], [-0.94, -1.77, 33.26], [-12.4, -10.69, 33.2], [-3.46, 0.01, 31.51], [-3.49, -3.41, 31.48], [-4.81, -1.79, 31.47], [-9.77, -8.81, 31.37], [-12.3, -10.59, 29.67], [-2.29, -0.0, 29.58], [-0.97, -1.62, 29.59], [-5.94, -1.77, 29.5], [-9.86, -8.91, 27.88], [-8.44, 0.01, 27.62], [-8.31, -10.58, 27.46], [-4.78, -1.7, 27.56], [-1.43, -1.79, 26.38], [-6.55, -1.79, 26.43], [-7.35, -0.07, 25.61], [-7.22, -10.63, 25.47], [-4.75, -8.84, 46.77], [-4.83, -5.41, 46.64], [-4.01, -7.14, 45.88], [-14.06, -10.68, 45.83], [-12.38, -7.07, 44.69], [-10.84, -5.25, 44.76], [-10.94, -8.9, 44.62], [-7.33, -7.12, 44.4], [-3.44, -7.13, 42.74], [-13.57, -10.55, 42.7], [-4.8, -8.94, 42.69], [-4.73, -5.24, 42.6], [-7.25, -7.03, 40.9], [-12.37, -7.15, 40.8], [-11.06, -8.77, 40.79], [-5.98, -8.92, 40.76], [-4.84, -5.33, 39.07], [-8.51, -7.12, 39.01], [-3.46, -7.12, 38.87], [-4.84, -8.9, 38.81], [-11.03, -8.92, 37.12], [-6.01, -8.76, 37.09], [-7.33, -7.15, 37.08], [-12.29, -7.02, 36.98], [-4.73, -8.81, 35.29], [-4.81, -5.37, 35.19], [-3.49, -6.98, 35.18], [-8.51, 0.01, 35.15], [-12.4, -7.12, 33.46], [-11.03, -5.34, 33.4], [-11.03, -8.91, 33.26], [-7.36, -7.12, 33.2], [-3.46, -7.13, 31.51], [-13.58, -10.55, 31.48], [-4.81, -8.93, 31.47], [-4.73, -5.24, 31.37], [-7.26, -7.02, 29.68], [-12.37, -7.15, 29.59], [-11.06, -8.77, 29.58], [-5.95, -8.91, 29.5], [-4.84, -5.34, 27.87], [-8.49, -7.09, 27.69], [-13.37, -6.99, 27.51], [-4.77, -8.83, 27.57], [-11.51, -8.92, 26.39], [-6.53, -8.93, 26.43], [-7.42, -7.22, 25.67], [-12.32, -7.07, 25.5]], "largest_force_eV_per_A": 0.041}, "run_times": ["structure search with the learned potential PET-MAD and D3 (240 atoms): 398 s on 16 vCPUs (AMD EPYC).", "r²SCAN+rVV10 potentials and edges of a bulk crystal in our DFT code, 2 runs (8 to 12 atoms): 4 to 11 s each on 16 vCPUs (AMD EPYC).", "HSE06 band edges of a bulk crystal in our DFT code, 2 runs (8 to 12 atoms): 8 to 19 s each on 16 vCPUs (AMD EPYC).", "r²SCAN+rVV10 relaxation of a slab in our DFT code, 3 runs (96 to 240 atoms): 30 to 1,147 s each on 16 vCPUs (AMD EPYC, Intel Xeon).", "r²SCAN+rVV10 single point of a slab in our DFT code, 3 runs (96 to 240 atoms): 25 to 229 s each on 16 vCPUs (AMD EPYC, Intel Xeon)."]}